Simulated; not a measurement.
{"material": "amorphous Si₆₇Al₃₃ oxide", "family": "silicate, aluminate and oxynitride glasses", "design": {"Al": 33, "Mg": 0, "Sr": 0, "La": 0, "Y": 0, "Sc": 0, "Ta": 0, "Ti": 0, "nitrogen": 0}, "nominal_atomic_percent": {"Si": 23.63, "Al": 11.64, "O": 64.73}, "method": "One small cell of this glass, which a learned potential quenched from the melt. r²SCAN in the DFT code relaxed the atoms without spin, in a cell whose volume the potential had set, and HSE06 was run on the result. A gap lies between a cell's highest filled and lowest empty levels at Γ, so tail and defect states count. The formation energy is from the elements' crystals and O₂ and N₂ molecules, with no correction. The quench is many orders of magnitude faster than any real melt's, and the glass has no hydrogen or pores, so a deposited film may be denser or lighter. This composition may crystallise or unmix when it is really melted.", "check_against_measurements": "None of these values has been checked against measurements.", "atoms_in_the_cell": {"Al": 10, "O": 53, "Si": 19}, "shows_crystalline_order": false, "formation_energy_ev_per_atom": -2.926, "r2scan_gap_ev": 4.832, "hse06_gap_ev": 5.941, "relaxation": {"converged": true, "steps": 5, "energy_change_ev": -0.102, "largest_force_left_ev_per_angstrom": 0.058}, "structure_from_the_learned_potential": {"cubic_cell_side_angstrom": 10.506, "positions_angstrom": {"Al": [[4.154, 2.08, 5.515], [2.916, 1.371, 8.326], [10.5, 6.371, 1.528], [3.809, 3.413, 2.396], [1.251, 9.455, 4.918], [4.254, 4.159, 7.347], [8.682, 4.113, 2.019], [6.351, 5.543, 9.622], [0.851, 1.961, 5.912], [8.199, 2.916, 6.025]], "O": [[9.638, 0.836, 9.02], [6.577, 0.517, 1.838], [0.11, 8.333, 4.372], [6.85, 2.494, 7.024], [2.13, 3.927, 2.3], [7.016, 8.4, 2.169], [7.62, 2.927, 1.432], [1.821, 9.125, 6.461], [4.678, 3.766, 5.465], [3.154, 5.732, 4.822], [0.166, 8.946, 9.763], [4.019, 2.323, 7.32], [6.137, 1.753, 9.951], [5.049, 5.669, 6.984], [5.085, 4.165, 9.202], [6.054, 6.07, 4.672], [8.651, 10.186, 3.282], [3.076, 10.189, 8.456], [2.41, 9.939, 3.685], [8.449, 8.97, 8.585], [4.179, 8.185, 7.113], [1.248, 3.62, 4.902], [8.737, 6.652, 4.962], [3.327, 2.181, 9.805], [6.724, 10.341, 7.364], [7.929, 4.158, 4.931], [9.071, 7.33, 1.26], [1.219, 1.704, 3.099], [8.603, 9.292, 5.902], [0.033, 0.439, 5.167], [2.103, 7.673, 8.63], [6.76, 7.726, 6.858], [8.598, 10.036, 0.573], [7.844, 5.608, 2.797], [5.609, 6.992, 9.068], [0.213, 6.0, 3.193], [7.949, 4.999, 9.113], [9.661, 4.898, 0.729], [6.627, 6.079, 0.74], [4.983, 2.815, 1.164], [2.472, 1.392, 5.362], [1.26, 1.793, 7.733], [10.137, 3.513, 9.142], [1.283, 6.936, 0.567], [10.348, 6.25, 9.061], [5.361, 0.88, 5.36], [4.73, 4.684, 3.032], [0.678, 6.045, 5.741], [2.506, 4.505, 7.066], [3.842, 1.936, 3.419], [9.91, 3.458, 2.997], [7.993, 1.199, 5.304], [9.767, 2.545, 6.754]], "Si": [[4.807, 2.735, 9.963], [1.935, 5.054, 5.685], [10.258, 2.152, 8.324], [5.353, 7.152, 7.503], [8.987, 10.437, 4.838], [7.746, 9.863, 1.957], [4.686, 5.156, 4.558], [2.532, 1.01, 3.711], [7.644, 9.011, 7.193], [0.855, 7.457, 9.616], [2.794, 8.817, 7.68], [9.48, 4.961, 9.566], [7.581, 6.933, 1.667], [9.333, 9.825, 9.642], [6.587, 1.049, 6.347], [7.598, 5.644, 4.47], [10.324, 6.781, 4.554], [0.959, 3.325, 3.206], [6.473, 1.912, 1.062]]}}, "structure_relaxed_by_dft": {"cubic_cell_side_angstrom": 10.506, "positions_angstrom": {"Al": [[4.149, 2.081, 5.499], [2.932, 1.355, 8.33], [0.006, 6.414, 1.525], [3.81, 3.419, 2.417], [1.267, 9.429, 4.898], [4.249, 4.15, 7.339], [8.688, 4.143, 2.013], [6.35, 5.544, 9.63], [0.863, 1.954, 5.922], [8.202, 2.906, 6.017]], "O": [[9.632, 0.843, 9.015], [6.589, 0.531, 1.852], [0.108, 8.329, 4.328], [6.862, 2.494, 7.026], [2.137, 3.932, 2.295], [7.003, 8.405, 2.14], [7.609, 2.959, 1.438], [1.817, 9.077, 6.437], [4.679, 3.764, 5.472], [3.164, 5.723, 4.805], [0.167, 8.956, 9.745], [4.025, 2.308, 7.316], [6.157, 1.776, 9.966], [5.037, 5.665, 6.981], [5.079, 4.155, 9.21], [6.061, 6.069, 4.673], [8.647, 10.164, 3.287], [3.068, 10.18, 8.439], [2.405, 9.934, 3.664], [8.421, 8.979, 8.6], [4.181, 8.18, 7.124], [1.246, 3.62, 4.893], [8.747, 6.65, 4.974], [3.344, 2.16, 9.814], [6.699, 10.343, 7.355], [7.932, 4.162, 4.934], [9.08, 7.365, 1.257], [1.208, 1.7, 3.108], [8.586, 9.296, 5.919], [0.029, 0.419, 5.169], [2.102, 7.656, 8.616], [6.748, 7.722, 6.892], [8.598, 10.05, 0.572], [7.871, 5.632, 2.803], [5.6, 6.986, 9.088], [0.191, 5.993, 3.184], [7.946, 4.991, 9.106], [9.666, 4.925, 0.728], [6.664, 6.05, 0.745], [4.971, 2.809, 1.171], [2.47, 1.364, 5.383], [1.261, 1.794, 7.745], [10.14, 3.521, 9.144], [1.295, 6.962, 0.559], [10.326, 6.27, 9.059], [5.364, 0.887, 5.356], [4.772, 4.657, 3.046], [0.701, 6.075, 5.733], [2.497, 4.501, 7.064], [3.81, 1.944, 3.448], [9.903, 3.434, 2.985], [7.991, 1.191, 5.309], [9.778, 2.549, 6.75]], "Si": [[4.811, 2.729, 9.972], [1.95, 5.064, 5.682], [10.261, 2.16, 8.329], [5.341, 7.147, 7.528], [8.981, 10.423, 4.844], [7.743, 9.861, 1.952], [4.696, 5.149, 4.562], [2.515, 0.993, 3.722], [7.618, 9.018, 7.205], [0.858, 7.463, 9.607], [2.787, 8.799, 7.67], [9.476, 4.979, 9.567], [7.589, 6.948, 1.649], [9.329, 9.823, 9.638], [6.57, 1.057, 6.351], [7.601, 5.65, 4.464], [10.325, 6.778, 4.545], [0.958, 3.321, 3.194], [6.48, 1.929, 1.066]]}}, "run_times": ["a learned potential's quench at 7 K/ps in LAMMPS, 4 melts to a run, 4 runs (397 atoms): 6,862 to 6,905 s each on 4 vCPUs (AMD EPYC).", "a learned potential's quench of 6 small cells in LAMMPS (82 atoms): 236 s on 4 vCPUs (AMD EPYC).", "r²SCAN relaxation, 6 runs (77 to 82 atoms): 14 to 37 s each on 16 vCPUs (AMD EPYC, Intel Xeon).", "r²SCAN single point, 6 runs (77 to 82 atoms): 8 to 21 s each on 16 vCPUs (AMD EPYC, Intel Xeon).", "HSE06 single point, 6 runs (77 to 82 atoms): 16 to 22 s each on 16 vCPUs (AMD EPYC, Intel Xeon)."]}